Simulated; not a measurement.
{"formula": "Ba3Ag9Al2", "space_group": "Immm", "property": "plasma frequency and Fermi velocity", "method": {"name": "r²SCAN", "program": "The DFT code and BoltzTraP2 26.3.1", "known_error": "In our tests on 28 metals, its plasma frequencies missed the measured ones by 13% in the median and were mostly too high, most of all in the magnets Fe and FeSn, at 1.7 and 2.6 times the measured."}, "notes": ["BoltzTraP2 interpolated the bands from 5940 irreducible k-points. The sums over the Fermi surface are at 300 K, without spin–orbit coupling. The plasma frequency is Drude's, unscreened. All electrons are taken to have one mean free path λ, which isn't calculated. Correlations that make electrons heavier are left out."], "caution": "The crystal's structure or ground state is in some doubt; see the notes after the results.", "values": {"plasma_frequency_eV": 3.5, "rms_fermi_velocity_1e5_m_per_s": 4.99, "resistivity_times_mean_free_path_1e-16_ohm_m2": 22.0, "lowest_plasma_frequency_eV": 2.56, "highest_plasma_frequency_eV": 4.16, "resistivity_times_mean_free_path_along_best_axis_1e-16_ohm_m2": 16.5, "resistivity_times_mean_free_path_along_worst_axis_1e-16_ohm_m2": 33.3}, "structure": {"cell": {"a": 4.7, "b": 10.975, "c": 13.576}, "sites": [["Ba", "2a", 0, 0, 0], ["Ba", "4i", 0, 0, 0.3044], ["Ag", "2d", 0.5, 0, 0.5], ["Ag", "8l", 0, 0.283, 0.105], ["Ag", "8l", 0, 0.3094, 0.3119], ["Al", "4h", 0, 0.2311, 0.5]], "relaxed_in": "r²SCAN", "starting_structure": "a guess, made by putting other elements into a known structure and scaling its cell"}, "ground_state": {"method": "r²SCAN", "program": "dft", "energy_above_hull_meV_per_atom": 90, "magnetic_order": "none"}, "notes_on_the_results": {"notes": ["The plasma frequency is 4.16 eV along a, 3.57 along c and 2.56 along b, with a root mean square of 3.50. On their own k-mesh, these sums have 0.47 states per eV and atom at the Fermi level.", "The resistivity times λ is 16.5 × 10⁻¹⁶ Ω m² along a, 21.8 along c and 33.3 along b, with a harmonic mean of 22.0.", "The remaining notes are on the crystal's structure and ground state.", "The crystal's relaxation moved far from the starting structure."]}, "run_times": {"this_property": ["r²SCAN single point with band energies, 20 runs (14 atoms, 135 k-points): from 14 s (bands at 54 k-points) to 68 s (bands at 743 k-points) on 16 vCPUs, summing to 14 min.", "BoltzTraP2, band interpolation and Boltzmann transport, 5 runs (14 atoms, 8 bands): from 4 s (54 irreducible k-points) to 25 s (2,106 irreducible k-points) on 4 vCPUs (Intel Xeon), summing to 43 s.", "BoltzTraP2, band interpolation and Boltzmann transport (14 atoms, 8 bands, 5,940 irreducible k-points): 99 s on 32 vCPUs (Intel Xeon).", "Together these used 4.6 vCPU-hours."]}}